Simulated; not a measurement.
{"formula": "MgNi", "space_group": "Fd-3m", "property": "magnetic ground state among collinear orders", "method": {"name": "r²SCAN", "program": "dft", "known_error": "On metals of V to Ni other than oxides and halides in our tests, it told rightly whether a magnet has a net moment or is an antiferromagnet in 82 of 96, made strong magnets' net moments 14% too large on average, and gave moments to 13 of 22 that have no magnetic order. Its competing phases and elements may have used any of our builds. Put on one zero, their energies agreed within 0.13 meV per atom in nine of ten, but about one magnetic run in fifty ended in another state."}, "notes": ["The moments are spins alone, and a site's is that within a sphere whose radius is about 0.4 of its atom's shortest bond.", "A label such as Ni1 counts that element's sites, in the structure's order.", "Plain r²SCAN's moments in the antiferromagnetic metals that we tested were about right where the measured ones are large, but 1 to 2 μB too high where those are about 2 μB or less. Plain r²SCAN also gives moments, small or large, to many metals that have no magnetic order."], "caution": "Some of these results are doubtful; see the notes after them.", "structure": {"origin_choice": 2, "cell": {"a": 11.233}, "sites": [["Mg", "48f", 0.4215, 0.125, 0.125], ["Ni", "16c", 0, 0, 0], ["Ni", "32e", 0.2039, 0.2039, 0.2039]], "relaxed_in": "r²SCAN", "starting_structure": "a guess, made by putting other elements into another crystal's structure, and relaxing or resizing it with learned potentials"}, "values": {"magnetic_order": "antiferromagnetic", "kind_of_order_is_decided_in_this_method": false, "net_moment_μB_per_formula_unit": 0.0, "site_moments_μB": {"Ni1": [0.23, -0.23], "Ni2": [0.17, -0.17, 0.06, -0.06]}, "list_of_orders": [{"order": "parallel spins (0.2 μB on only 1/3 of the Ni)", "energy_meV_per_magnetic_atom": -0.6}, {"order": "no moments", "energy_meV_per_magnetic_atom": 0}, {"order": "parallel spins (0.3 μB on Ni)", "energy_meV_per_magnetic_atom": 4.0}]}, "ground_state": {"method": "r²SCAN", "program": "dft", "energy_above_hull_meV_per_atom": 8}, "notes_on_the_results": {"notes": ["By their coarse meshes of k-points, the list's energies can be several meV off.", "Learned potentials relaxed some other structures of this formula and put them higher, and DFT didn't calculate them, so one may still be lower.", "The magnetic order is undecided, since the lowest states are too close to rank with confidence. The values are for one of them. Spins are parallel out to 2.51 Å, and opposed in 1/3 of the Ni1–Ni1 pairs at 3.97 Å and in 2/3 of the Ni1–Ni2 pairs at 5.23 Å. The spins form (100) layers 2.3 to 3.3 Å apart, two up and two down. Only some starts reach its moments, and DFT often gives such a metal moments that the real one lacks, so this one's may not be real.", "This is the lowest state found from seven collinear starts. The list's distances and energies, per magnetic atom, are from rougher runs with fewer k-points, on the structure relaxed from parallel spins. With the full k-points, and relaxed only where that promised a gain, this state lies 0.5 meV per magnetic atom below the state without moments. Relaxing this order promised next to no gain, so its structure is the one to which the parallel start relaxed. The atoms that count as magnetic here are 2/3 of the Ni."]}}